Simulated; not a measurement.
{"material": "amorphous Sb₂₃As₉Se₆₈", "family": "chalcogenide glasses", "design": {"Ge": 0, "As": 9, "Sb": 23, "Si": 0, "Ga": 0, "chalcogens": {"Se": 100}}, "nominal_atomic_percent": {"Sb": 23, "As": 9, "Se": 68.0}, "method": "One small cell of this glass. Two learned potentials were used, both NEPs fitted to r²SCAN-D3. The second is the first, fitted further with 1,739 structures of Sb with S, Se or Te. The second quenched this cell from the melt, at the density of its own larger glasses. The first's quench, which is also among the runs, only gave the glass's own record its density. r²SCAN-D3 in the DFT code relaxed the atoms without spin, with the volume held, and HSE06 was run on the result. A gap lies between a cell's highest filled and lowest empty levels at Γ. The gap without tail states leaves about four orbitals per hundred atoms out of each band. The formation energy is from the elements' crystals, with no correction. The quench is many orders of magnitude faster than any real melt's, and the glass has no hydrogen or pores, so a deposited film may be denser or lighter. This composition may crystallise or unmix when it is really melted. The potentials' structures are approximate, which can leave the gaps a little too narrow, and the second's haven't been compared with measurements. No glass with Sb and without Ge was compared with measurements.", "check_against_measurements": "None of these values has been checked against measurements.", "atoms_in_the_cell": {"As": 7, "Sb": 19, "Se": 56}, "shows_crystalline_order": false, "formation_energy_ev_per_atom": -0.099, "r2scan_gap_ev": null, "r2scan_gap_without_tail_states_ev": 1.526, "hse06_gap_ev": null, "hse06_gap_without_tail_states_ev": 1.949, "relaxation": {"converged": true, "largest_force_left_ev_per_angstrom": 0.037}, "structure_from_the_learned_potential": {"cubic_cell_side_angstrom": 13.535, "positions_angstrom": {"As": [[11.829, 7.932, 7.896], [8.072, 6.419, 9.089], [12.066, 10.304, 13.026], [8.939, 11.945, 5.421], [7.721, 3.679, 11.804], [3.917, 1.292, 9.716], [0.235, 6.221, 10.854]], "Sb": [[0.088, 11.093, 6.361], [1.393, 1.531, 6.051], [3.729, 5.221, 12.444], [8.086, 11.625, 1.138], [9.865, 11.244, 9.007], [3.664, 12.835, 0.248], [10.15, 7.491, 11.897], [6.659, 4.848, 1.544], [12.583, 4.33, 3.359], [7.275, 0.602, 8.152], [10.422, 3.153, 8.191], [1.161, 7.309, 5.889], [3.16, 2.817, 2.86], [0.792, 0.621, 11.653], [12.734, 8.356, 2.685], [13.276, 0.423, 2.814], [7.887, 5.048, 5.613], [4.687, 3.43, 6.711], [5.95, 13.377, 4.147]], "Se": [[3.931, 3.642, 9.261], [9.836, 3.148, 12.948], [8.441, 12.621, 12.22], [11.949, 9.164, 10.894], [10.45, 5.154, 1.896], [4.89, 0.54, 7.098], [7.141, 3.71, 7.764], [8.375, 8.532, 10.287], [3.271, 7.772, 12.582], [3.107, 1.752, 12.074], [4.105, 5.441, 1.536], [12.135, 6.838, 5.746], [8.472, 7.241, 6.881], [10.698, 1.783, 11.232], [7.442, 11.483, 8.095], [10.33, 5.508, 9.444], [7.269, 5.881, 12.679], [4.804, 6.825, 8.59], [2.572, 0.37, 3.954], [5.08, 9.388, 1.729], [4.822, 9.163, 8.41], [0.667, 5.311, 8.579], [1.108, 9.36, 4.17], [9.549, 6.78, 3.37], [5.571, 2.795, 3.911], [13.016, 12.805, 8.411], [10.818, 13.331, 7.687], [0.671, 6.206, 2.556], [0.327, 9.001, 0.438], [1.871, 12.175, 10.3], [13.514, 2.691, 1.535], [13.209, 3.216, 8.449], [8.291, 0.688, 5.05], [6.237, 10.223, 13.414], [10.129, 9.197, 0.455], [10.834, 11.528, 3.859], [0.542, 8.981, 7.975], [7.455, 7.348, 2.515], [3.546, 11.254, 11.684], [10.202, 3.844, 5.697], [4.642, 6.159, 6.342], [6.201, 2.684, 13.31], [7.129, 10.88, 4.287], [10.76, 13.209, 2.221], [10.713, 13.098, 12.064], [1.166, 4.605, 12.344], [10.715, 9.86, 6.917], [3.803, 9.576, 6.292], [2.043, 7.842, 10.596], [1.968, 3.89, 4.979], [6.667, 0.202, 1.652], [1.02, 12.756, 0.289], [6.108, 0.748, 10.507], [12.506, 1.43, 5.14], [2.683, 11.579, 6.763], [3.599, 11.101, 2.339]]}}, "structure_relaxed_by_dft": {"cubic_cell_side_angstrom": 13.535, "positions_angstrom": {"As": [[12.087, 7.901, 7.862], [7.992, 6.397, 9.131], [12.067, 10.223, 12.88], [9.05, 11.852, 5.292], [7.91, 4.127, 11.943], [4.137, 0.774, 9.891], [0.284, 6.093, 11.04]], "Sb": [[13.367, 11.198, 6.442], [1.115, 1.511, 6.214], [3.925, 5.353, 12.43], [8.275, 11.496, 1.044], [9.862, 10.957, 9.249], [3.686, 12.97, 0.5], [10.234, 7.372, 11.873], [6.657, 4.78, 1.742], [12.518, 4.289, 3.723], [7.494, 0.428, 8.231], [10.284, 3.277, 8.105], [1.247, 7.495, 5.335], [2.941, 2.918, 3.016], [0.889, 0.382, 11.72], [12.674, 8.353, 2.49], [13.167, 0.351, 2.948], [7.419, 5.116, 5.713], [4.604, 2.826, 6.754], [6.146, 13.21, 3.812]], "Se": [[3.315, 2.89, 9.037], [10.044, 3.576, 12.997], [8.862, 12.372, 12.084], [12.074, 9.046, 10.79], [10.4, 5.407, 2.194], [5.198, 0.267, 7.06], [6.814, 3.705, 7.831], [8.34, 8.468, 10.371], [3.4, 7.876, 12.285], [3.205, 1.608, 12.038], [4.257, 5.755, 1.448], [12.264, 6.866, 5.66], [7.963, 7.34, 6.958], [10.755, 2.033, 11.388], [7.431, 11.36, 8.343], [10.323, 5.634, 9.271], [7.663, 6.225, 13.099], [4.061, 6.904, 7.632], [2.541, 0.566, 4.093], [5.094, 9.297, 1.369], [4.785, 9.166, 7.741], [0.61, 5.222, 8.712], [0.972, 9.63, 3.873], [9.355, 6.897, 3.706], [5.471, 2.937, 3.66], [13.055, 12.677, 8.664], [10.81, 13.324, 8.323], [0.684, 6.204, 2.796], [0.353, 8.973, 0.323], [1.762, 11.674, 10.801], [13.18, 2.672, 1.74], [12.986, 3.181, 8.554], [8.473, 0.573, 4.799], [6.412, 10.157, 13.186], [10.155, 9.063, 0.346], [10.929, 11.309, 3.722], [0.711, 9.065, 7.714], [7.302, 7.48, 2.862], [3.899, 11.437, 11.885], [9.946, 3.972, 5.71], [4.639, 6.08, 5.542], [6.324, 3.009, 13.316], [7.227, 10.824, 4.092], [10.805, 12.906, 2.007], [10.916, 13.484, 12.436], [1.334, 4.747, 12.641], [10.676, 9.696, 7.024], [3.838, 10.349, 5.958], [2.088, 7.661, 10.385], [1.644, 3.923, 5.145], [6.801, 0.084, 1.296], [1.023, 12.824, 0.537], [6.422, 1.116, 10.544], [12.266, 1.249, 5.293], [2.349, 11.962, 6.863], [4.037, 11.082, 2.466]]}}, "notes_on_the_results": {"why_null": "Values of r2scan_gap_ev and hse06_gap_ev that aren't known to be sound are left out."}, "run_times": ["the first learned potential's quench at 0.5 K/ps in LAMMPS, 4 melts to a run, 4 runs (400 atoms): 4,205 to 4,381 s each on 4 vCPUs (Intel Xeon).", "the second learned potential's quench at 0.5 K/ps in LAMMPS, 16 melts to a run: 7,398 s on 16 vCPUs (AMD EPYC).", "the second learned potential's quench of small cells in LAMMPS, 6 cells to a run: 102 s on 8 vCPUs (Intel Xeon).", "r²SCAN-D3 relaxation of the atoms in the DFT code, 6 cells to a run: 326 s on 16 vCPUs (AMD EPYC).", "HSE06 single point, 6 cells to a run: 255 s on 16 vCPUs (Intel Xeon).", "r²SCAN-D3 single point, 6 cells to a run: 75 s on 16 vCPUs (Intel Xeon)."]}